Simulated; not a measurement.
{"material": "amorphous Si₃₉Y₃₈La₂₃ oxynitride with 18% N", "family": "silicate, aluminate and oxynitride glasses", "design": {"Al": 0, "Mg": 0, "Sr": 0, "La": 23, "Y": 38, "Sc": 0, "Ta": 0, "Ti": 0, "nitrogen": 18}, "nominal_atomic_percent": {"Si": 15.26, "Y": 14.87, "La": 9.0, "O": 49.91, "N": 10.96}, "method": "One small cell of this glass, which a learned potential quenched from the melt. r²SCAN in the DFT code relaxed the atoms without spin, in a cell whose volume the potential had set, and HSE06 was run on the result. A gap lies between a cell's highest filled and lowest empty levels at Γ, so tail and defect states count. The formation energy is from the elements' crystals and O₂ and N₂ molecules, with no correction. The quench is many orders of magnitude faster than any real melt's, and the glass has no hydrogen or pores, so a deposited film may be denser or lighter. This composition may crystallise, unmix or lose nitrogen when it is really melted.", "check_against_measurements": "None of these values has been checked against measurements.", "atoms_in_the_cell": {"La": 7, "N": 9, "O": 39, "Si": 12, "Y": 12}, "shows_crystalline_order": false, "formation_energy_ev_per_atom": -3.069, "r2scan_gap_ev": 3.332, "hse06_gap_ev": 4.313, "relaxation": {"converged": true, "steps": 7, "energy_change_ev": -0.14, "largest_force_left_ev_per_angstrom": 0.051}, "structure_from_the_learned_potential": {"cubic_cell_side_angstrom": 10.363, "positions_angstrom": {"La": [[10.282, 9.248, 9.134], [9.67, 2.86, 6.761], [7.657, 6.442, 7.579], [3.74, 5.658, 5.503], [2.683, 2.013, 3.848], [5.172, 9.916, 4.676], [0.95, 5.626, 8.915]], "N": [[4.476, 2.562, 8.841], [6.069, 4.976, 9.634], [9.511, 0.305, 7.25], [7.654, 1.231, 5.381], [1.888, 5.852, 1.067], [10.025, 7.292, 7.622], [6.957, 9.383, 7.142], [1.007, 1.523, 5.594], [5.292, 10.106, 9.449]], "O": [[0.91, 0.554, 1.22], [9.151, 4.014, 4.471], [7.639, 4.101, 1.489], [5.031, 7.752, 8.233], [1.117, 3.251, 8.369], [7.34, 9.953, 3.227], [3.523, 3.255, 5.745], [3.99, 0.307, 6.499], [10.041, 7.15, 0.065], [6.149, 1.751, 0.628], [9.639, 9.887, 4.605], [3.407, 5.109, 8.922], [5.253, 5.853, 1.909], [7.177, 8.143, 9.653], [3.604, 3.693, 1.193], [9.703, 6.009, 2.256], [1.317, 3.318, 2.043], [3.599, 0.983, 0.642], [2.956, 4.753, 3.504], [5.229, 4.676, 7.087], [8.874, 4.919, 9.164], [9.58, 2.346, 0.44], [0.515, 7.017, 4.943], [2.564, 8.196, 9.908], [7.457, 1.824, 7.891], [6.411, 4.342, 4.293], [2.289, 6.982, 6.967], [0.785, 8.204, 2.236], [7.201, 7.532, 2.266], [9.171, 1.398, 2.825], [7.976, 6.435, 5.065], [7.743, 4.283, 6.503], [1.212, 9.183, 6.38], [3.223, 10.173, 3.473], [1.901, 0.452, 8.774], [4.843, 8.382, 1.661], [8.818, 10.154, 0.608], [5.101, 7.431, 4.173], [5.088, 1.986, 3.859]], "Si": [[0.549, 6.826, 1.427], [4.833, 4.285, 8.667], [9.702, 0.953, 1.283], [7.824, 4.827, 4.949], [6.139, 8.961, 8.556], [7.827, 0.466, 6.975], [0.22, 0.082, 5.944], [0.817, 7.533, 6.419], [8.382, 0.521, 4.045], [2.458, 4.555, 1.978], [4.871, 1.306, 9.972], [5.603, 7.249, 2.643]], "Y": [[2.64, 9.431, 1.538], [9.56, 3.762, 2.392], [6.71, 9.672, 1.03], [5.608, 3.566, 2.242], [1.907, 2.228, 10.339], [7.58, 3.139, 9.739], [5.81, 2.802, 5.908], [3.232, 9.132, 8.014], [4.186, 6.6, 10.299], [2.679, 1.953, 7.25], [9.243, 7.7, 3.738], [7.823, 6.124, 0.543]]}}, "structure_relaxed_by_dft": {"cubic_cell_side_angstrom": 10.363, "positions_angstrom": {"La": [[10.273, 9.258, 9.089], [9.69, 2.868, 6.84], [7.645, 6.426, 7.575], [3.787, 5.638, 5.486], [2.677, 2.028, 3.84], [5.164, 9.914, 4.661], [0.978, 5.653, 8.905]], "N": [[4.487, 2.569, 8.847], [6.064, 4.994, 9.608], [9.527, 0.374, 7.242], [7.598, 1.176, 5.381], [1.919, 5.898, 1.074], [10.032, 7.268, 7.598], [7.019, 9.365, 7.214], [1.032, 1.555, 5.616], [5.313, 10.119, 9.48]], "O": [[0.911, 0.571, 1.277], [9.154, 4.018, 4.472], [7.627, 4.107, 1.486], [5.033, 7.771, 8.198], [1.143, 3.266, 8.379], [7.407, 9.856, 3.26], [3.547, 3.252, 5.726], [4.029, 0.304, 6.5], [10.048, 7.154, 0.05], [6.117, 1.778, 0.662], [9.663, 9.887, 4.635], [3.409, 5.132, 8.891], [5.253, 5.856, 1.867], [7.106, 8.107, 9.714], [3.597, 3.713, 1.141], [9.7, 5.996, 2.23], [1.307, 3.377, 2.048], [3.582, 0.991, 0.65], [3.034, 4.732, 3.473], [5.229, 4.666, 7.085], [8.877, 4.896, 9.164], [9.572, 2.325, 0.458], [0.482, 7.088, 4.899], [2.54, 8.192, 9.873], [7.444, 1.826, 7.894], [6.42, 4.332, 4.298], [2.289, 6.966, 6.883], [0.748, 8.216, 2.228], [7.197, 7.498, 2.27], [9.139, 1.387, 2.841], [7.978, 6.424, 5.047], [7.743, 4.282, 6.513], [1.216, 9.201, 6.429], [3.218, 10.165, 3.474], [1.896, 0.45, 8.776], [4.831, 8.388, 1.698], [8.825, 10.13, 0.63], [5.113, 7.389, 4.172], [5.089, 1.965, 3.845]], "Si": [[0.543, 6.839, 1.417], [4.818, 4.29, 8.663], [9.696, 0.94, 1.303], [7.83, 4.816, 4.964], [6.132, 8.959, 8.578], [7.831, 0.467, 6.986], [0.252, 0.114, 5.95], [0.813, 7.542, 6.384], [8.388, 0.487, 4.072], [2.48, 4.572, 1.96], [4.864, 1.318, 9.992], [5.595, 7.231, 2.639]], "Y": [[2.638, 9.423, 1.548], [9.535, 3.75, 2.405], [6.698, 9.646, 1.041], [5.578, 3.568, 2.25], [1.891, 2.225, 10.341], [7.534, 3.157, 9.728], [5.813, 2.773, 5.898], [3.21, 9.125, 7.988], [4.184, 6.607, 10.284], [2.708, 1.958, 7.256], [9.206, 7.735, 3.702], [7.808, 6.115, 0.539]]}}, "run_times": ["a learned potential's quench at 7 K/ps in LAMMPS, 4 melts to a run, 4 runs (399 to 401 atoms): 3,548 to 3,659 s each on 4 vCPUs (AMD EPYC).", "a learned potential's quench of 6 small cells in LAMMPS (79 atoms): 195 s on 4 vCPUs (AMD EPYC).", "r²SCAN relaxation, 6 runs (77 to 82 atoms): 33 to 61 s each on 16 vCPUs (Intel Xeon).", "r²SCAN single point, 6 runs (77 to 82 atoms): 8 to 16 s each on 16 vCPUs (Intel Xeon).", "HSE06 single point, 6 runs (77 to 82 atoms): 29 to 32 s each on 16 vCPUs (Intel Xeon)."]}